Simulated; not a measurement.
{"material": "I-42m Cu₂HgGeS₄(110) on Fm-3m SrSe(100)", "family": "junctions of semiconductors and insulators", "design": {"substrate": "SrSe", "film": "Cu2HgGeS4", "fit": 1}, "method": "One abrupt interface between two stoichiometric slabs in vacuum, at 0 K, with the film strained to the substrate. Indices are on the axes of each space group's standard setting. Each crystal was relaxed beforehand in r²SCAN+rVV10 in VASP. The learned potential PET-MAD ranked its faces and endings, and with D3 chose the arrangement, and but for magnetic metals and some other magnets set the film's thinning and inner displacements and each slab's far face, which DFT holds as they are. r²SCAN+rVV10 in our DFT code (PAW, 480 eV, dipole correction) relaxed up to 6 Å on each side of the interface, and the same atoms of each slab alone, for up to three pairs of endings. The values are those of the pair with the highest work of separation less the cost of its two cuts, which is the potential's less what the bare slabs gain in DFT. Band edges are those of the unstrained bulk crystals in HSE06, plus any spin–orbit shift from r²SCAN in VASP, lined up by the atoms' potentials in each slab's middle, and followed to the interface along any field there.", "check_against_measurements": {"summary": "The valence offsets were compared with published measurements on 103 pairs, whatever face was measured, and the conduction offsets on 40, many of them derived from measured gaps. They were 0.91 and 0.93 eV off (root mean square). Half of the valence offsets were within 0.38 eV, but 19 missed by over 1 eV, and the worst by 3.9 eV. Sorted afterwards, those with a face that is said to be made neutral by a partly filled plane, or with a warning of a field, did no better than predicting no change, and those with a gap of over 6 eV were about 1.2 eV off. The work and the dipole are unchecked. About a fifth of the library was added after this comparison: most of its magnets, ordered alloys and semimetals, every crystal of over 24 atoms, and those with Pr, Nd or a noble gas.", "properties": {"valence offset": {"bar": "missed, with a mean error in a change of 0.92 eV, against a bar of 0.35 and 1.76 for predicting no change", "least_change_taken_as_resolved": "0.95 eV"}, "conduction offset": {"bar": "missed, with a mean error in a change of 0.70 eV, against a bar of 0.35 and 1.42 for predicting no change", "least_change_taken_as_resolved": "0.95 eV"}}}, "known_limit": "Our DFT code often warns that a k-mesh, which is shifted off Γ, lacks the crystal's symmetry. For 107 bulk crystals with that warning, the HSE06 gaps were within 0.1 eV of VASP's. Its effect on the slabs is untested.", "warnings": ["Spin–orbit coupling may close or invert Cu₂HgGeS₄'s gap, which these edges don't allow for, so they may be out by a few tenths of an eV.", "Nothing tests how far the two crystals would react in time, or whether this interface could be grown. Other faces, endings or oxygen contents can give very different values."], "caution": "Some of these results are doubtful; see the notes after them.", "substrate": {"formula": "SrSe", "space_group": "Fm-3m", "lattice_lengths_A": [6.251, 6.251, 6.251], "face": "(100)", "cells_in_the_ending": 1, "outer_planes_before_relaxing": "SrSe, SrSe at 3.1 Å", "on_the_relaxed_bare_face": "each element's outermost atom lies at a depth of 0.0 Å for Se and 0.1 Å for Sr", "hse06_gap_eV": 2.94, "r2scan_rvv10_gap_without_spin_orbit_coupling_eV": 2.6, "spin_orbit_coupling_included": true, "bare_ionisation_energy_eV": 4.92, "bare_electron_affinity_eV": 1.98}, "film": {"formula": "Cu2HgGeS4", "space_group": "I-42m", "lattice_lengths_A": [5.491, 5.491, 10.44], "face": "(110)", "cells_in_the_ending": 1, "outer_planes_before_relaxing": "CuS, HgGeS₂ at 1.9 Å (the cut goes through a plane of Cu₂S₂, and leaves it partly filled, with CuS)", "on_the_relaxed_bare_face": "each element's outermost atom lies at a depth of 0.0 Å for S, 0.8 Å for Cu, 1.9 Å for Ge and 2.5 Å for Hg", "note": "The lattice lengths are the unstrained crystal's, and the bare levels the strained film's.", "hse06_gap_eV": 1.08, "r2scan_rvv10_gap_without_spin_orbit_coupling_eV": 0.31, "spin_orbit_coupling_included": true, "bare_ionisation_energy_eV": 6.14, "bare_electron_affinity_eV": 5.05}, "fit": "3 cells of Cu₂HgGeS₄(110) on 6 of SrSe(100), with [1-11] along [001], in 117.2 Å² and 216 atoms; the film is strained by +1.4% and −4.9% in the plane and +1.2% along its normal", "values": {"valence_offset_eV": 0.02, "conduction_offset_eV": -1.84, "work_of_separation_J_per_m2": 0.55, "shortest_distance_across_A": 2.36, "interface_dipole_eV": 1.23, "alignment": "between types I and II, as the two valence edges are nearly level"}, "standard_errors": {}, "definitions": {"valence_offset_eV": "The film's valence edge less the substrate's.", "conduction_offset_eV": "The film's conduction edge less the substrate's.", "work_of_separation_J_per_m2": "The energy to part the interface into two relaxed slabs, with the film still strained.", "shortest_distance_across_A": "The shortest distance between an atom of the substrate and one of the film.", "interface_dipole_eV": "How far joining raises the film's levels against the substrate's, from where a common vacuum level puts them."}, "search": ["the learned potential PET-MAD, with D3's dispersion, relaxed 32 placings, and has a work of separation of 0.55 J/m² for this one", "SrSe ends, before relaxing and in one cell of its face, in SrSe, SrSe at 3.1 Å", "Cu₂HgGeS₄ ends, before relaxing and in one cell of its face, in CuS, HgGeS₂ at 1.9 Å (the cut goes through a plane of Cu₂S₂, and leaves it partly filled, with CuS)"], "other_endings": [], "bonding": "shortest distance across 2.36 Å (Cu–Se, the film's atom first); contacts within 1.17 times their covalent radii and 0.7 Å of both atoms' shortest: Cu–Se 2.6 per nm² at 2.36–2.37 Å, S–Sr 4.3 per nm² at 2.91–3.48 Å", "structure": {"cell_A": [[4.42, 4.42, 0.0], [-13.261, 13.261, 0.0], [0.0, 0.0, 56.0]], "symbols": "Sr Se Sr Se Sr Se Sr Se Sr Se Sr Se Sr Se Sr Se Sr Se Sr Se Sr Se Sr Se Sr Se Sr Se Sr Se Sr Se Sr Se Sr Se Sr Se Sr Se Sr Se Sr Se Sr Se Sr Se Sr Se Sr Se Sr Se Sr Se Sr Se Sr Se Sr Se Sr Se Sr Se Sr Se Sr Se Sr Se Cu S Hg Ge S S S Cu Cu S Hg Ge S S S Cu Cu S Hg Ge S S S Cu Cu S Hg Ge S S S Cu Cu S Hg Ge S S S Cu Cu S Hg Ge S S S Cu Cu S Hg Ge S S S Cu Cu S Hg Ge S S S Cu Cu S Hg Ge S S S Cu Cu S Hg Ge S S S Cu Cu S Hg Ge S S S Cu Cu S Hg Ge S S S Cu Cu S Hg Ge S S S Cu Cu S Hg Ge S S S Cu Cu S Hg Ge S S S Cu Cu S Hg Ge S S S Cu Cu S Hg Ge S S S Cu Cu S Hg Ge S S S Cu", "substrate_atoms": 72, "positions_from_the_learned_potential_A": [[-6.63, 11.05, 7.32], [-8.84, 8.84, 7.24], [-8.84, 8.85, 10.36], [-6.63, 11.05, 10.38], [-6.63, 11.05, 13.49], [-8.84, 8.84, 13.49], [-8.84, 8.84, 16.62], [-6.63, 11.05, 16.62], [-6.64, 10.98, 19.71], [-4.48, 13.23, 19.73], [-4.53, 13.16, 22.82], [-6.67, 10.86, 22.67], [-11.05, 11.05, 7.32], [-8.84, 13.27, 7.24], [-8.84, 13.27, 10.36], [-11.05, 11.05, 10.38], [-11.05, 11.05, 13.49], [-8.84, 13.26, 13.49], [-8.84, 13.26, 16.62], [-11.05, 11.05, 16.62], [-11.04, 11.07, 19.78], [-8.84, 13.29, 19.74], [-8.76, 13.25, 22.84], [-11.05, 11.11, 23.01], [-2.21, 6.63, 7.32], [-4.42, 4.42, 7.24], [-4.42, 4.43, 10.36], [-2.21, 6.63, 10.38], [-2.21, 6.63, 13.49], [-4.42, 4.42, 13.49], [-4.42, 4.42, 16.62], [-2.21, 6.63, 16.62], [-2.17, 6.66, 19.76], [-4.41, 4.48, 19.72], [-4.28, 4.48, 22.91], [-2.05, 6.73, 22.78], [-6.63, 6.63, 7.32], [-4.42, 8.84, 7.24], [-4.42, 8.85, 10.36], [-6.63, 6.63, 10.38], [-6.63, 6.63, 13.49], [-4.42, 8.84, 13.49], [-4.42, 8.84, 16.62], [-6.63, 6.63, 16.62], [-2.26, 10.98, 19.76], [-4.46, 8.76, 19.74], [-4.54, 8.63, 22.98], [-2.5, 10.89, 22.84], [2.21, 2.21, 7.32], [0.0, 0.0, 7.24], [-13.26, 13.27, 10.36], [2.21, 2.21, 10.38], [2.21, 2.21, 13.49], [0.0, 0.0, 13.49], [0.0, 0.0, 16.62], [2.21, 2.21, 16.62], [2.19, 2.23, 19.78], [-13.25, 13.25, 19.79], [-0.1, 0.11, 22.99], [-11.08, 15.41, 22.97], [-2.21, 2.21, 7.32], [0.0, 4.42, 7.24], [0.0, 4.43, 10.36], [-2.21, 2.21, 10.38], [-2.21, 2.21, 13.49], [0.0, 4.42, 13.49], [0.0, 4.42, 16.62], [-2.21, 2.21, 16.62], [-2.17, 2.29, 19.71], [0.09, 4.47, 19.71], [0.12, 4.65, 22.87], [-2.07, 2.48, 22.65], [-2.61, 4.75, 47.98], [-1.08, 5.96, 48.76], [-1.66, 2.09, 46.22], [-1.13, 6.94, 46.83], [-3.6, 3.63, 46.5], [0.54, 2.89, 46.84], [-1.19, 5.63, 44.95], [0.31, 3.89, 44.8], [-9.16, 16.6, 44.56], [2.39, 4.8, 44.45], [-1.2, 6.92, 42.72], [2.55, 6.21, 42.72], [0.05, 2.89, 42.72], [-3.3, 3.52, 42.72], [2.41, 4.83, 40.96], [-3.35, 4.71, 40.78], [0.33, 3.97, 40.74], [-1.27, 5.57, 40.56], [2.48, 6.18, 38.79], [-1.14, 6.95, 38.79], [0.78, 8.05, 38.79], [0.39, 2.78, 38.79], [-1.27, 5.57, 37.03], [0.33, 3.97, 36.85], [-3.36, 4.71, 36.81], [2.41, 4.83, 36.63], [-1.2, 6.92, 34.86], [2.55, 6.21, 34.86], [0.05, 2.89, 34.86], [-3.3, 3.52, 34.86], [2.41, 4.83, 33.1], [-3.35, 4.71, 32.92], [0.33, 3.97, 32.88], [-1.27, 5.57, 32.7], [2.48, 6.18, 30.93], [-1.14, 6.95, 30.93], [0.78, 8.05, 30.93], [0.39, 2.78, 30.93], [-1.26, 5.56, 29.14], [0.35, 3.92, 28.92], [-9.3, 16.4, 28.86], [2.43, 4.83, 28.81], [-1.08, 7.37, 27.43], [2.52, 6.1, 26.96], [0.0, 2.89, 26.87], [-3.19, 3.52, 26.79], [2.49, 4.73, 25.3], [1.5, 2.72, 25.17], [-8.5, 16.54, 47.98], [-11.4, 13.33, 48.76], [-7.55, 13.88, 46.22], [-11.44, 14.31, 46.83], [-9.5, 15.41, 46.5], [-9.78, 10.26, 46.84], [-11.51, 13.0, 44.95], [-10.0, 11.25, 44.8], [-6.21, 10.71, 44.56], [-7.92, 12.16, 44.45], [-11.52, 14.29, 42.72], [-7.77, 13.58, 42.72], [-5.85, 14.68, 42.72], [-9.19, 15.31, 42.72], [-7.9, 12.2, 40.96], [-9.25, 16.49, 40.78], [-9.99, 11.34, 40.74], [-11.58, 12.93, 40.56], [-7.83, 13.55, 38.79], [-11.45, 14.31, 38.79], [-9.53, 15.42, 38.79], [-9.93, 10.15, 38.79], [-11.58, 12.93, 37.03], [-9.99, 11.34, 36.85], [-9.25, 16.49, 36.81], [-7.9, 12.2, 36.63], [-11.52, 14.29, 34.86], [-7.77, 13.58, 34.86], [-5.85, 14.68, 34.86], [-9.19, 15.31, 34.86], [-7.9, 12.2, 33.1], [-9.25, 16.49, 32.92], [-9.99, 11.34, 32.88], [-11.58, 12.93, 32.7], [-7.83, 13.55, 30.93], [-11.45, 14.31, 30.93], [-9.53, 15.42, 30.93], [-9.93, 10.15, 30.93], [-11.62, 12.87, 29.2], [-9.98, 11.31, 28.98], [-6.3, 10.49, 28.84], [-7.88, 12.16, 28.85], [-11.39, 14.55, 27.44], [-7.86, 13.5, 27.06], [-5.91, 14.64, 27.01], [-9.11, 15.34, 26.86], [-7.89, 12.16, 25.36], [-9.92, 11.26, 25.08], [-5.56, 10.65, 47.98], [-4.03, 11.85, 48.76], [-4.61, 7.99, 46.22], [-4.08, 12.83, 46.83], [-6.55, 9.52, 46.5], [-2.41, 8.79, 46.84], [-4.14, 11.53, 44.95], [-2.64, 9.78, 44.8], [-3.26, 4.82, 44.56], [-4.98, 6.27, 44.45], [-4.15, 12.81, 42.72], [-4.82, 7.68, 42.72], [-2.9, 8.79, 42.72], [-6.24, 9.41, 42.72], [-4.95, 6.3, 40.96], [-6.3, 10.6, 40.78], [-2.62, 9.86, 40.74], [-4.22, 11.46, 40.56], [-4.89, 7.65, 38.79], [-4.08, 12.84, 38.79], [-6.58, 9.52, 38.79], [-2.56, 8.68, 38.79], [-4.22, 11.46, 37.03], [-2.62, 9.86, 36.85], [-6.3, 10.6, 36.81], [-4.95, 6.3, 36.63], [-4.15, 12.81, 34.86], [-4.82, 7.68, 34.86], [-2.9, 8.79, 34.86], [-6.24, 9.41, 34.86], [-4.95, 6.3, 33.1], [-6.3, 10.6, 32.92], [-2.62, 9.86, 32.88], [-4.22, 11.46, 32.7], [-4.89, 7.65, 30.93], [-4.08, 12.84, 30.93], [-6.58, 9.52, 30.93], [-2.56, 8.68, 30.93], [-4.22, 11.43, 29.19], [-2.49, 9.96, 29.05], [-3.32, 4.57, 28.83], [-4.8, 6.37, 28.79], [-8.37, 8.76, 27.42], [-4.69, 7.77, 27.03], [-2.82, 9.07, 26.93], [-6.12, 9.48, 26.79], [-4.49, 6.51, 25.3], [-2.2, 10.2, 25.11]], "relaxed_positions_A": [[-6.63, 11.05, 7.32], [-8.84, 8.84, 7.24], [-8.84, 8.85, 10.36], [-6.63, 11.05, 10.38], [-6.63, 11.05, 13.49], [-8.84, 8.84, 13.49], [-8.84, 8.84, 16.62], [-6.63, 11.05, 16.62], [-6.65, 10.99, 19.7], [-4.48, 13.23, 19.73], [-4.53, 13.17, 22.8], [-6.67, 10.87, 22.68], [-11.05, 11.05, 7.32], [-8.84, 13.27, 7.24], [-8.84, 13.27, 10.36], [-11.05, 11.05, 10.38], [-11.05, 11.05, 13.49], [-8.84, 13.26, 13.49], [-8.84, 13.26, 16.62], [-11.05, 11.05, 16.62], [-11.04, 11.07, 19.75], [-8.84, 13.3, 19.75], [-8.76, 13.25, 22.83], [-11.05, 11.12, 23.01], [-2.21, 6.63, 7.32], [-4.42, 4.42, 7.24], [-4.42, 4.43, 10.36], [-2.21, 6.63, 10.38], [-2.21, 6.63, 13.49], [-4.42, 4.42, 13.49], [-4.42, 4.42, 16.62], [-2.21, 6.63, 16.62], [-2.18, 6.66, 19.74], [-4.41, 4.48, 19.73], [-4.29, 4.48, 22.85], [-2.07, 6.73, 22.79], [-6.63, 6.63, 7.32], [-4.42, 8.84, 7.24], [-4.42, 8.85, 10.36], [-6.63, 6.63, 10.38], [-6.63, 6.63, 13.49], [-4.42, 8.84, 13.49], [-4.42, 8.84, 16.62], [-6.63, 6.63, 16.62], [-2.26, 10.99, 19.73], [-4.47, 8.77, 19.75], [-4.54, 8.64, 22.96], [-2.48, 10.9, 22.87], [2.21, 2.21, 7.32], [0.0, 0.0, 7.24], [-13.26, 13.27, 10.36], [2.21, 2.21, 10.38], [2.21, 2.21, 13.49], [0.0, 0.0, 13.49], [0.0, 0.0, 16.62], [2.21, 2.21, 16.62], [2.2, 2.23, 19.76], [-13.25, 13.25, 19.81], [-0.09, 0.12, 22.97], [-11.07, 15.42, 23.0], [-2.21, 2.21, 7.32], [0.0, 4.42, 7.24], [0.0, 4.43, 10.36], [-2.21, 2.21, 10.38], [-2.21, 2.21, 13.49], [0.0, 4.42, 13.49], [0.0, 4.42, 16.62], [-2.21, 2.21, 16.62], [-2.17, 2.28, 19.7], [0.08, 4.46, 19.72], [0.09, 4.63, 22.84], [-2.09, 2.45, 22.67], [-2.61, 4.76, 48.0], [-1.08, 5.97, 48.78], [-1.66, 2.1, 46.24], [-1.13, 6.95, 46.85], [-3.6, 3.64, 46.52], [0.54, 2.9, 46.86], [-1.19, 5.64, 44.97], [0.31, 3.9, 44.81], [-9.15, 16.62, 44.58], [2.39, 4.81, 44.47], [-1.2, 6.93, 42.74], [2.55, 6.22, 42.74], [0.05, 2.9, 42.74], [-3.29, 3.53, 42.74], [2.42, 4.84, 40.97], [-3.35, 4.72, 40.8], [0.33, 3.98, 40.75], [-1.27, 5.58, 40.57], [2.48, 6.19, 38.81], [-1.13, 6.96, 38.81], [0.79, 8.06, 38.81], [0.39, 2.79, 38.81], [-1.27, 5.58, 37.04], [0.33, 3.98, 36.87], [-3.35, 4.72, 36.82], [2.42, 4.84, 36.64], [-1.2, 6.93, 34.88], [2.55, 6.22, 34.88], [0.05, 2.9, 34.88], [-3.29, 3.53, 34.88], [2.42, 4.84, 33.11], [-3.35, 4.72, 32.94], [0.33, 3.98, 32.89], [-1.27, 5.58, 32.71], [2.48, 6.19, 30.95], [-1.13, 6.96, 30.95], [0.79, 8.06, 30.95], [0.39, 2.79, 30.95], [-1.25, 5.56, 29.16], [0.36, 3.93, 28.92], [-9.27, 16.41, 28.89], [2.44, 4.84, 28.84], [-1.11, 7.36, 27.42], [2.53, 6.1, 26.98], [0.0, 2.92, 26.89], [-3.2, 3.5, 26.83], [2.52, 4.7, 25.34], [1.47, 2.7, 25.2], [-8.5, 16.55, 48.0], [-11.39, 13.34, 48.78], [-7.55, 13.89, 46.24], [-11.44, 14.32, 46.85], [-9.49, 15.42, 46.52], [-9.77, 10.27, 46.86], [-11.5, 13.01, 44.97], [-10.0, 11.26, 44.81], [-6.21, 10.72, 44.58], [-7.92, 12.18, 44.47], [-11.51, 14.3, 42.74], [-7.76, 13.59, 42.74], [-5.84, 14.69, 42.74], [-9.19, 15.32, 42.74], [-7.9, 12.21, 40.97], [-9.24, 16.5, 40.8], [-9.98, 11.35, 40.75], [-11.58, 12.94, 40.57], [-7.83, 13.56, 38.81], [-11.45, 14.32, 38.81], [-9.53, 15.43, 38.81], [-9.92, 10.16, 38.81], [-11.58, 12.94, 37.04], [-9.98, 11.35, 36.87], [-9.25, 16.51, 36.82], [-7.9, 12.21, 36.64], [-11.51, 14.3, 34.88], [-7.76, 13.59, 34.88], [-5.84, 14.69, 34.88], [-9.19, 15.32, 34.88], [-7.9, 12.21, 33.11], [-9.24, 16.5, 32.94], [-9.98, 11.35, 32.89], [-11.58, 12.94, 32.71], [-7.83, 13.56, 30.95], [-11.45, 14.32, 30.95], [-9.53, 15.43, 30.95], [-9.92, 10.16, 30.95], [-11.6, 12.87, 29.22], [-9.97, 11.31, 28.98], [-6.27, 10.51, 28.86], [-7.87, 12.17, 28.88], [-11.42, 14.49, 27.37], [-7.86, 13.49, 27.07], [-5.91, 14.65, 27.01], [-9.12, 15.33, 26.91], [-7.89, 12.15, 25.37], [-9.93, 11.25, 25.08], [-5.55, 10.66, 48.0], [-4.03, 11.87, 48.78], [-4.6, 8.0, 46.24], [-4.07, 12.85, 46.85], [-6.55, 9.53, 46.52], [-2.41, 8.8, 46.86], [-4.14, 11.54, 44.97], [-2.63, 9.79, 44.81], [-3.26, 4.83, 44.58], [-4.97, 6.28, 44.47], [-4.15, 12.82, 42.74], [-4.82, 7.69, 42.74], [-2.9, 8.8, 42.74], [-6.24, 9.43, 42.74], [-4.95, 6.31, 40.97], [-6.3, 10.61, 40.8], [-2.62, 9.87, 40.75], [-4.21, 11.47, 40.57], [-4.88, 7.67, 38.81], [-4.08, 12.85, 38.81], [-6.58, 9.53, 38.81], [-2.56, 8.69, 38.81], [-4.21, 11.47, 37.04], [-2.61, 9.87, 36.87], [-6.3, 10.61, 36.82], [-4.95, 6.31, 36.64], [-4.15, 12.82, 34.88], [-4.82, 7.69, 34.88], [-2.9, 8.8, 34.88], [-6.24, 9.43, 34.88], [-4.95, 6.31, 33.11], [-6.3, 10.61, 32.94], [-2.62, 9.87, 32.89], [-4.21, 11.47, 32.71], [-4.88, 7.67, 30.95], [-4.08, 12.85, 30.95], [-6.58, 9.53, 30.95], [-2.56, 8.69, 30.95], [-4.2, 11.44, 29.2], [-2.48, 9.95, 29.04], [-3.3, 4.58, 28.85], [-4.79, 6.37, 28.82], [-8.39, 8.76, 27.4], [-4.69, 7.75, 27.04], [-2.82, 9.08, 26.93], [-6.13, 9.46, 26.83], [-4.48, 6.48, 25.33], [-2.2, 10.18, 25.11]], "largest_force_eV_per_A": 0.024}, "notes_on_the_results": {"warnings": ["Cu₂HgGeS₄'s bare levels, and so the dipole, are those of its partly filled plane, and may be far from a real surface's. So may the line-up, where the crystals hardly bond.", "The joined cell has rearranged, moving an atom of Cu in Cu₂HgGeS₄ by 1.7 Å, and another search could end elsewhere."]}, "run_times": ["structure search with the learned potential PET-MAD and D3 (216 atoms): 420 s on 16 vCPUs (AMD EPYC).", "r²SCAN+rVV10 potentials and edges of a bulk crystal in our DFT code, 2 runs (2 to 8 atoms): 6 to 7 s each on 16 vCPUs (AMD EPYC, Intel Xeon).", "HSE06 band edges of a bulk crystal in our DFT code, 2 runs (2 to 8 atoms): 6 to 14 s each on 16 vCPUs (AMD EPYC).", "r²SCAN+rVV10 relaxation of a slab in our DFT code (216 atoms): 887 s on 60 vCPUs (AMD EPYC).", "r²SCAN+rVV10 single point of a slab in our DFT code (216 atoms): 425 s on 60 vCPUs (AMD EPYC).", "r²SCAN+rVV10 relaxation of a slab in our DFT code, 2 runs (72 to 144 atoms): 165 to 621 s each on 16 vCPUs (Intel Xeon).", "r²SCAN+rVV10 single point of a slab in our DFT code, 2 runs (72 to 144 atoms): 33 to 207 s each on 16 vCPUs (AMD EPYC)."]}